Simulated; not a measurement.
{"material": "Fm-3m NiSi₂(111) on Fm-3m RbBr(100)", "family": "metals on semiconductors and insulators", "design": {"substrate": "RbBr", "film": "NiSi2", "fit": 1}, "method": "One abrupt interface between two stoichiometric slabs in vacuum, at 0 K, with the film strained to the substrate. Indices are on the axes of each space group's standard setting. Each crystal was relaxed beforehand in r²SCAN+rVV10 in VASP. The learned potential PET-MAD ranked its faces and endings, and with D3 chose the arrangement, and but for magnetic metals and some other magnets set the film's thinning and inner displacements and each slab's far face, which DFT holds as they are. r²SCAN+rVV10 in our DFT code (PAW, 480 eV, dipole correction) relaxed up to 6 Å on each side of the interface, and the same atoms of each slab alone, for up to three pairs of endings. The values are those of the pair with the highest work of separation less the cost of its two cuts, which is the potential's less what the bare slabs gain in DFT. Band edges are those of the unstrained bulk crystals in HSE06, plus any spin–orbit shift from r²SCAN in VASP, lined up by the atoms' potentials in each slab's middle, and followed to the interface along any field there.", "check_against_measurements": {"summary": "The barriers were compared with published measurements on 249 pairs, whatever face was measured and with a pair's two barriers related by its measured gap, and were 0.45 eV off for electrons and 0.53 for holes (root mean square), with the largest misses on wide gaps. Their differences between two substrates under one metal beat predicting none, though for electrons only narrowly without the gaps of over 5 eV, but those between two metals on one substrate didn't: they were 0.44 eV off against 0.38, though 70% of those measured at 0.2 eV or more had the right sign. The works were compared with those of 62 pairs, mostly from liquid drops on ceramics or glass and then raised by 28% (the median by which the solid metals' calculated surface energies exceed their liquids' measured surface tensions), and were 0.76 J/m² too high on average, most of all on nitrides, SiC and diamond, and their differences were worse than predicting none (1.04 against 0.54 J/m²). The dipole is unchecked. Where two metals' barriers were calculated to differ by 0.65 eV or more, the measured difference was typically a third of that, so a ranking of metals is the calculation's, and may not hold in real contacts. The 25 electron barriers that were calculated at 0.6 eV or less, with 1.5 eV or more for holes, were 0.5 eV too low on average. About a fifth of the library was added after this comparison: most of its magnets, ordered alloys and semimetals, every crystal of over 24 atoms, and those with Pr, Nd or a noble gas. Eleven electron barriers with those metals, seven of them Cr's, were then 0.77 eV off, or 0.43 without Cr on BN, which was 2.2 eV too low. Three more were stopped unfinished.", "properties": {"electron barrier": {"bar": "missed, with an error in a change of substrate of 0.63 eV, against a bar of 0.40 and 1.31 for predicting no change", "least_change_taken_as_resolved": "0.65 eV"}, "hole barrier": {"bar": "missed, with an error in a change of substrate of 0.80 eV, against a bar of 0.40 and 1.71 for predicting no change", "least_change_taken_as_resolved": "0.8 eV"}}, "failed": {"a barrier's change between two metals on one substrate": "an error of 0.44 eV, against a bar of 0.40 and 0.38 for predicting no change", "work of separation": "an error in a change of 1.04 J/m², against a bar of 0.45 and 0.54 for predicting no change"}}, "known_limit": "Against measurements of liquid metals on crystals with a gap, this method's works of separation did worse than predicting no change. They are those of ideal, clean faces, and can be many times the measured ones, above all on diamond, SiC and nitrides. Our DFT code often warns that a k-mesh, which is shifted off Γ, lacks the crystal's symmetry. For 107 bulk crystals with that warning, the HSE06 gaps were within 0.1 eV of VASP's. Its effect on the slabs is untested.", "warnings": ["Nothing tests how far the two crystals would react in time, or whether this interface could be grown. Other faces, endings or oxygen contents can give very different values."], "substrate": {"formula": "RbBr", "space_group": "Fm-3m", "lattice_lengths_A": [6.857, 6.857, 6.857], "face": "(100)", "cells_in_the_ending": 1, "outer_planes_before_relaxing": "RbBr, RbBr at 3.4 Å", "on_the_relaxed_bare_face": "each element's outermost atom lies at a depth of 0.0 Å for Br and 0.0 Å for Rb", "hse06_gap_eV": 5.36, "r2scan_rvv10_gap_without_spin_orbit_coupling_eV": 4.85, "spin_orbit_coupling_included": true, "bare_ionisation_energy_eV": 6.39, "bare_electron_affinity_eV": 1.03}, "film": {"formula": "NiSi2", "space_group": "Fm-3m", "lattice_lengths_A": [5.375, 5.375, 5.375], "face": "(111)", "cells_in_the_ending": 1, "outer_planes_before_relaxing": "Si, Ni at 0.8 Å, Si at 1.6 Å", "on_the_relaxed_bare_face": "each element's outermost atom lies at a depth of 0.0 Å for Si and 0.7 Å for Ni", "note": "The lattice lengths are the unstrained crystal's, and the bare levels the strained film's.", "bare_work_function_eV": 4.81}, "fit": "9 cells of NiSi₂(111) on 5 of RbBr(100), with [1-21] along [001], in 117.5 Å² and 168 atoms; the film is strained by +4.2% and +0.2% in the plane and −1.2% along its normal", "values": {"electron_barrier_eV": 3.06, "hole_barrier_eV": 2.3, "work_of_separation_J_per_m2": 0.27, "shortest_distance_across_A": 3.38, "interface_dipole_eV": 0.72}, "standard_errors": {}, "definitions": {"electron_barrier_eV": "The substrate's conduction edge less the Fermi level.", "hole_barrier_eV": "The Fermi level less the substrate's valence edge.", "work_of_separation_J_per_m2": "The energy to part the interface into two relaxed slabs, with the film still strained.", "shortest_distance_across_A": "The shortest distance between an atom of the substrate and one of the film.", "interface_dipole_eV": "How far joining raises the film's levels against the substrate's, from where a common vacuum level puts them."}, "search": ["the learned potential PET-MAD, with D3's dispersion, relaxed 32 placings, and has a work of separation of 0.36 J/m² for this one", "RbBr ends, before relaxing and in one cell of its face, in RbBr, RbBr at 3.4 Å", "NiSi₂ ends, before relaxing and in one cell of its face, in Si, Ni at 0.8 Å, Si at 1.6 Å"], "other_endings": [], "bonding": "shortest distance across 3.38 Å (Si–Br, the film's atom first); contacts within 1.17 times their covalent radii and 0.7 Å of both atoms' shortest: Si–Rb 4.3 per nm² at 3.58–3.72 Å", "structure": {"cell_A": [[4.848, 4.848, 0.0], [-14.545, 9.697, 0.0], [0.0, 0.0, 44.8]], "symbols": "Rb Br Rb Br Rb Br Rb Br Rb Br Rb Br Rb Br Rb Br Rb Br Rb Br Rb Br Rb Br Rb Br Rb Br Rb Br Rb Br Rb Br Rb Br Rb Br Rb Br Rb Br Rb Br Rb Br Rb Br Rb Br Rb Br Rb Br Rb Br Rb Br Rb Br Si Ni Si Si Ni Si Si Ni Si Si Ni Si Si Ni Si Si Ni Si Si Ni Si Si Ni Si Si Ni Si Si Ni Si Si Ni Si Si Ni Si Si Ni Si Si Ni Si Si Ni Si Si Ni Si Si Ni Si Si Ni Si Si Ni Si Si Ni Si Si Ni Si Si Ni Si Si Ni Si Si Ni Si Si Ni Si Si Ni Si Si Ni Si Si Ni Si Si Ni Si Si Ni Si Si Ni Si Si Ni Si Si Ni Si Si Ni Si Si Ni Si Si Ni Si", "substrate_atoms": 60, "positions_from_the_learned_potential_A": [[-7.27, 12.12, 6.91], [-9.7, 9.7, 6.91], [-9.69, 9.71, 10.33], [-7.28, 12.12, 10.33], [-7.27, 12.12, 13.77], [-9.7, 9.7, 13.77], [-9.7, 9.7, 17.19], [-7.27, 12.12, 17.19], [-7.3, 12.08, 20.66], [-9.73, 9.67, 20.64], [-9.73, 9.62, 24.22], [-7.35, 12.04, 24.03], [-2.42, 7.27, 6.91], [-4.85, 4.85, 6.91], [-4.84, 4.86, 10.33], [-2.43, 7.27, 10.33], [-2.42, 7.27, 13.77], [-4.85, 4.85, 13.77], [-4.85, 4.85, 17.19], [-2.42, 7.27, 17.19], [-2.44, 7.25, 20.63], [-4.86, 4.83, 20.61], [-4.84, 4.83, 24.09], [-2.46, 7.26, 23.98], [-7.27, 7.27, 6.91], [-4.85, 9.7, 6.91], [-4.84, 9.71, 10.33], [-7.28, 7.27, 10.33], [-7.27, 7.27, 13.77], [-4.85, 9.7, 13.77], [-4.85, 9.7, 17.19], [-7.27, 7.27, 17.19], [-7.3, 7.25, 20.63], [-4.87, 9.67, 20.61], [-4.86, 9.69, 24.09], [-7.29, 7.23, 23.98], [2.42, 2.42, 6.91], [4.85, 4.85, 6.91], [-14.53, 9.71, 10.33], [2.42, 2.42, 10.33], [2.42, 2.42, 13.77], [0.0, 0.0, 13.77], [0.0, 0.0, 17.19], [2.42, 2.42, 17.19], [-12.12, 12.12, 20.64], [-9.69, 14.54, 20.61], [-14.46, 9.77, 24.07], [-12.07, 12.17, 23.98], [-2.42, 2.42, 6.91], [-0.0, 4.85, 6.91], [0.01, 4.86, 10.33], [-2.43, 2.42, 10.33], [-2.42, 2.42, 13.77], [-0.0, 4.85, 13.77], [-0.0, 4.85, 17.19], [-2.42, 2.42, 17.19], [-2.45, 2.39, 20.66], [-0.03, 4.82, 20.65], [-0.06, 4.81, 24.22], [-2.5, 2.35, 24.03], [-8.44, 13.1, 37.89], [-10.04, 11.5, 37.16], [-10.56, 13.68, 36.47], [-10.06, 11.49, 34.87], [-10.58, 13.66, 34.11], [-8.4, 13.14, 33.39], [-10.58, 13.66, 31.8], [-8.4, 13.14, 31.09], [-10.0, 11.53, 30.33], [-8.42, 13.12, 28.74], [-10.02, 11.52, 28.05], [3.98, 3.99, 27.35], [-1.44, 1.25, 37.89], [1.81, 4.5, 37.16], [1.29, 6.67, 36.47], [1.8, 4.48, 34.87], [1.27, 6.65, 34.11], [-1.4, 1.28, 33.39], [1.27, 6.65, 31.81], [-1.41, 1.29, 31.09], [1.84, 4.54, 30.33], [-1.43, 1.28, 28.74], [1.81, 4.53, 28.05], [1.32, 6.7, 27.32], [-12.21, 12.03, 37.89], [-13.81, 10.43, 37.16], [0.21, 2.9, 36.47], [-13.83, 10.41, 34.87], [0.19, 2.88, 34.11], [-12.18, 12.06, 33.39], [0.2, 2.88, 31.81], [-12.18, 12.06, 31.08], [-13.78, 10.46, 30.34], [2.34, 2.35, 28.73], [0.73, 0.74, 28.05], [0.23, 2.91, 27.34], [-4.13, 3.95, 37.89], [-0.88, 7.19, 37.16], [-6.25, 4.52, 36.47], [-0.9, 7.18, 34.87], [-6.27, 4.5, 34.11], [-4.1, 3.98, 33.39], [-6.27, 4.5, 31.8], [-4.1, 3.98, 31.09], [-0.84, 7.22, 30.33], [-4.11, 3.97, 28.74], [-0.85, 7.21, 28.04], [-6.26, 4.53, 27.35], [-0.36, 5.02, 37.89], [-1.96, 3.42, 37.16], [-2.48, 5.59, 36.47], [-1.98, 3.41, 34.87], [-2.5, 5.58, 34.11], [-0.32, 5.06, 33.39], [-2.5, 5.58, 31.81], [-0.33, 5.06, 31.09], [-1.93, 3.46, 30.33], [-0.35, 5.04, 28.74], [-1.94, 3.46, 28.05], [-2.47, 5.63, 27.33], [-6.83, 6.64, 37.89], [-3.58, 9.89, 37.16], [-8.95, 7.21, 36.47], [-3.59, 9.87, 34.87], [-8.96, 7.19, 34.11], [-6.79, 6.67, 33.39], [-8.96, 7.19, 31.81], [-6.79, 6.68, 31.08], [-3.55, 9.92, 30.33], [-6.82, 6.67, 28.73], [-3.57, 9.91, 28.05], [-8.92, 7.23, 27.33], [-3.06, 7.72, 37.89], [-4.66, 6.12, 37.16], [-5.18, 8.29, 36.47], [-4.67, 6.1, 34.87], [-5.19, 8.27, 34.11], [-3.02, 7.75, 33.39], [-5.19, 8.27, 31.8], [-3.01, 7.75, 31.08], [-4.62, 6.15, 30.33], [-3.03, 7.73, 28.73], [-4.64, 6.13, 28.05], [-5.17, 8.29, 27.35], [-9.52, 9.33, 37.89], [-11.12, 7.73, 37.16], [-11.64, 9.9, 36.47], [-11.13, 7.72, 34.87], [-11.66, 9.89, 34.11], [-9.48, 9.36, 33.39], [-11.66, 9.89, 31.8], [-9.49, 9.36, 31.09], [-11.08, 7.76, 30.33], [-9.51, 9.35, 28.74], [-11.09, 7.76, 28.05], [-11.64, 9.93, 27.34], [-5.75, 10.41, 37.89], [-7.35, 8.81, 37.16], [-7.87, 10.98, 36.47], [-7.36, 8.79, 34.87], [-7.89, 10.96, 34.11], [-5.71, 10.44, 33.39], [-7.89, 10.96, 31.81], [-5.72, 10.44, 31.09], [-7.32, 8.85, 30.33], [-5.73, 10.44, 28.74], [-7.34, 8.85, 28.04], [-7.85, 11.02, 27.33]], "relaxed_positions_A": [[-7.27, 12.12, 6.91], [-9.7, 9.7, 6.91], [-9.69, 9.71, 10.33], [-7.28, 12.12, 10.33], [-7.27, 12.12, 13.77], [-9.7, 9.7, 13.77], [-9.7, 9.7, 17.19], [-7.27, 12.12, 17.19], [-7.3, 12.09, 20.65], [-9.73, 9.66, 20.67], [-9.74, 9.63, 24.14], [-7.35, 12.04, 24.13], [-2.42, 7.27, 6.91], [-4.85, 4.85, 6.91], [-4.84, 4.86, 10.33], [-2.43, 7.27, 10.33], [-2.42, 7.27, 13.77], [-4.85, 4.85, 13.77], [-4.85, 4.85, 17.19], [-2.42, 7.27, 17.19], [-2.44, 7.26, 20.63], [-4.86, 4.83, 20.62], [-4.84, 4.85, 24.03], [-2.44, 7.26, 24.03], [-7.27, 7.27, 6.91], [-4.85, 9.7, 6.91], [-4.84, 9.71, 10.33], [-7.28, 7.27, 10.33], [-7.27, 7.27, 13.77], [-4.85, 9.7, 13.77], [-4.85, 9.7, 17.19], [-7.27, 7.27, 17.19], [-7.29, 7.26, 20.63], [-4.87, 9.68, 20.62], [-4.84, 9.7, 24.03], [-7.28, 7.25, 24.03], [2.42, 2.42, 6.91], [4.85, 4.85, 6.91], [-14.53, 9.71, 10.33], [2.42, 2.42, 10.33], [2.42, 2.42, 13.77], [0.0, 0.0, 13.77], [0.0, 0.0, 17.19], [2.42, 2.42, 17.19], [-12.12, 12.12, 20.63], [-9.69, 14.54, 20.6], [-14.5, 9.74, 24.0], [-12.09, 12.14, 24.02], [-2.42, 2.42, 6.91], [-0.0, 4.85, 6.91], [0.01, 4.86, 10.33], [-2.43, 2.42, 10.33], [-2.42, 2.42, 13.77], [0.0, 4.85, 13.77], [0.0, 4.85, 17.19], [-2.42, 2.42, 17.19], [-2.46, 2.39, 20.65], [-0.03, 4.81, 20.67], [-0.06, 4.8, 24.14], [-2.5, 2.34, 24.13], [-8.48, 13.08, 37.88], [-10.08, 11.48, 37.15], [-10.6, 13.65, 36.47], [-10.09, 11.46, 34.87], [-10.61, 13.63, 34.11], [-8.44, 13.11, 33.39], [-10.59, 13.66, 31.8], [-8.41, 13.13, 31.06], [-10.01, 11.53, 30.31], [-8.41, 13.14, 28.69], [-10.0, 11.54, 28.03], [4.0, 4.0, 27.35], [-1.47, 1.22, 37.88], [1.78, 4.47, 37.15], [1.26, 6.64, 36.47], [1.76, 4.46, 34.87], [1.24, 6.63, 34.11], [-1.43, 1.26, 33.39], [1.26, 6.65, 31.81], [-1.41, 1.29, 31.06], [1.83, 4.53, 30.31], [-1.41, 1.29, 28.69], [1.84, 4.54, 28.03], [1.32, 6.71, 27.32], [-12.25, 12.0, 37.88], [-13.85, 10.4, 37.15], [0.18, 2.87, 36.47], [-13.86, 10.38, 34.87], [0.16, 2.85, 34.11], [-12.21, 12.03, 33.39], [0.19, 2.88, 31.8], [-12.18, 12.06, 31.05], [-13.79, 10.45, 30.31], [2.36, 2.37, 28.69], [0.76, 0.76, 28.03], [0.24, 2.93, 27.33], [-4.17, 3.92, 37.88], [-0.92, 7.17, 37.15], [-6.29, 4.49, 36.47], [-0.93, 7.15, 34.87], [-6.3, 4.47, 34.11], [-4.13, 3.95, 33.39], [-6.28, 4.5, 31.8], [-4.1, 3.98, 31.06], [-0.85, 7.22, 30.3], [-4.1, 3.98, 28.7], [-0.84, 7.23, 28.03], [-6.24, 4.55, 27.34], [-0.4, 5.0, 37.88], [-1.99, 3.4, 37.15], [-2.52, 5.57, 36.47], [-2.01, 3.38, 34.87], [-2.53, 5.55, 34.11], [-0.36, 5.03, 33.39], [-2.51, 5.58, 31.81], [-0.33, 5.06, 31.07], [-1.93, 3.46, 30.31], [-0.33, 5.06, 28.71], [-1.93, 3.47, 28.03], [-2.46, 5.63, 27.32], [-6.86, 6.61, 37.88], [-3.61, 9.86, 37.15], [-8.98, 7.18, 36.47], [-3.62, 9.84, 34.87], [-9.0, 7.16, 34.11], [-6.82, 6.64, 33.39], [-8.97, 7.19, 31.81], [-6.8, 6.68, 31.05], [-3.55, 9.92, 30.31], [-6.8, 6.68, 28.69], [-3.55, 9.92, 28.03], [-8.91, 7.24, 27.32], [-3.09, 7.69, 37.88], [-4.69, 6.09, 37.15], [-5.21, 8.26, 36.47], [-4.7, 6.07, 34.87], [-5.23, 8.24, 34.11], [-3.05, 7.72, 33.39], [-5.2, 8.27, 31.8], [-3.02, 7.75, 31.05], [-4.63, 6.14, 30.31], [-3.02, 7.75, 28.69], [-4.62, 6.15, 28.03], [-5.15, 8.31, 27.34], [-9.55, 9.31, 37.88], [-11.15, 7.71, 37.15], [-11.67, 9.88, 36.47], [-11.17, 7.69, 34.87], [-11.69, 9.86, 34.11], [-9.52, 9.34, 33.39], [-11.66, 9.89, 31.8], [-9.49, 9.36, 31.07], [-11.09, 7.76, 30.31], [-9.49, 9.37, 28.71], [-11.08, 7.77, 28.03], [-11.62, 9.94, 27.33], [-5.78, 10.38, 37.88], [-7.38, 8.78, 37.15], [-7.9, 10.95, 36.47], [-7.4, 8.77, 34.87], [-7.92, 10.94, 34.11], [-5.74, 10.41, 33.39], [-7.89, 10.96, 31.81], [-5.72, 10.44, 31.06], [-7.32, 8.85, 30.3], [-5.71, 10.45, 28.7], [-7.32, 8.86, 28.03], [-7.84, 11.02, 27.32]], "largest_force_eV_per_A": 0.018}, "run_times": ["structure search with the learned potential PET-MAD and D3 (168 atoms): 203 s on 16 vCPUs (AMD EPYC).", "r²SCAN+rVV10 potentials and edges of a bulk crystal in our DFT code (2 atoms): 4 s on 16 vCPUs (AMD EPYC).", "HSE06 band edges of a bulk crystal in our DFT code (2 atoms): 5 s on 16 vCPUs (AMD EPYC).", "r²SCAN+rVV10 relaxation of a slab in our DFT code, 3 runs (60 to 168 atoms): 35 to 996 s each on 16 vCPUs (AMD EPYC, Intel Xeon).", "r²SCAN+rVV10 single point of a slab in our DFT code, 3 runs (60 to 168 atoms): 81 to 394 s each on 16 vCPUs (Intel Xeon)."]}